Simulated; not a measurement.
{"material": "P6₃/mmc WSe₂(0001) on I-42d ZnCN₂(110)", "family": "junctions of semiconductors and insulators", "design": {"substrate": "ZnCN2", "film": "WSe2", "fit": 1}, "method": "One abrupt interface between two stoichiometric slabs in vacuum, at 0 K, with the film strained to the substrate. Indices are on the axes of each space group's standard setting. Each crystal was relaxed beforehand in r²SCAN+rVV10 in VASP. The learned potential PET-MAD ranked its faces and endings, and with D3 chose the arrangement, and but for magnetic metals and some other magnets set the film's thinning and inner displacements and each slab's far face, which DFT holds as they are. r²SCAN+rVV10 in our DFT code (PAW, 480 eV, dipole correction) relaxed up to 6 Å on each side of the interface, and the same atoms of each slab alone, for up to three pairs of endings. The values are those of the pair with the highest work of separation less the cost of its two cuts, which is the potential's less what the bare slabs gain in DFT. Band edges are those of the unstrained bulk crystals in HSE06, plus any spin–orbit shift from r²SCAN in VASP, lined up by the atoms' potentials in each slab's middle, and followed to the interface along any field there.", "check_against_measurements": {"summary": "The valence offsets were compared with published measurements on 103 pairs, whatever face was measured, and the conduction offsets on 40, many of them derived from measured gaps. They were 0.91 and 0.93 eV off (root mean square). Half of the valence offsets were within 0.38 eV, but 19 missed by over 1 eV, and the worst by 3.9 eV. Sorted afterwards, those with a face that is said to be made neutral by a partly filled plane, or with a warning of a field, did no better than predicting no change, and those with a gap of over 6 eV were about 1.2 eV off. The work and the dipole are unchecked. About a fifth of the library was added after this comparison: most of its magnets, ordered alloys and semimetals, every crystal of over 24 atoms, and those with Pr, Nd or a noble gas.", "properties": {"valence offset": {"bar": "missed, with a mean error in a change of 0.92 eV, against a bar of 0.35 and 1.76 for predicting no change", "least_change_taken_as_resolved": "0.95 eV"}, "conduction offset": {"bar": "missed, with a mean error in a change of 0.70 eV, against a bar of 0.35 and 1.42 for predicting no change", "least_change_taken_as_resolved": "0.95 eV"}}}, "known_limit": "Our DFT code often warns that a k-mesh, which is shifted off Γ, lacks the crystal's symmetry. For 107 bulk crystals with that warning, the HSE06 gaps were within 0.1 eV of VASP's. Its effect on the slabs is untested.", "warnings": ["Nothing tests how far the two crystals would react in time, or whether this interface could be grown. Other faces, endings or oxygen contents can give very different values."], "caution": "Some of these results are doubtful; see the notes after them.", "substrate": {"formula": "ZnCN2", "space_group": "I-42d", "lattice_lengths_A": [8.693, 8.693, 5.449], "face": "(110)", "cells_in_the_ending": 1, "outer_planes_before_relaxing": "N, ZnC at 0.5 Å, N₂ at 0.8 Å, ZnC at 1.1 Å", "on_the_relaxed_bare_face": "each element's outermost atom lies at a depth of 0.0 Å for N, 0.3 Å for C and 0.9 Å for Zn", "hse06_gap_eV": 4.92, "r2scan_rvv10_gap_without_spin_orbit_coupling_eV": 3.79, "spin_orbit_coupling_included": true, "bare_ionisation_energy_eV": 7.4, "bare_electron_affinity_eV": 2.48}, "film": {"formula": "WSe2", "space_group": "P6_3/mmc", "lattice_lengths_A": [3.299, 3.299, 13.083], "face": "(0001)", "cells_in_the_ending": 1, "outer_planes_before_relaxing": "Se, W at 1.7 Å", "on_the_relaxed_bare_face": "each element's outermost atom lies at a depth of 0.0 Å for Se and 1.7 Å for W", "note": "The lattice lengths are the unstrained crystal's, and the bare levels the strained film's.", "hse06_gap_eV": 1.42, "r2scan_rvv10_gap_without_spin_orbit_coupling_eV": 1.12, "spin_orbit_coupling_included": true, "bare_ionisation_energy_eV": 5.03, "bare_electron_affinity_eV": 3.62}, "fit": "11 cells of WSe₂(0001) on 3 of ZnCN₂(110), with [1-100] along [001], in 100.5 Å² and 276 atoms; the film is strained by +1.6% and −4.6% in the plane and +1.2% along its normal", "values": {"valence_offset_eV": 2.32, "conduction_offset_eV": -1.19, "work_of_separation_J_per_m2": 0.3, "shortest_distance_across_A": 3.15, "interface_dipole_eV": -0.05, "alignment": "straddling (type I), with the lower conduction edge in WSe₂ and the higher valence edge in WSe₂"}, "standard_errors": {}, "definitions": {"valence_offset_eV": "The film's valence edge less the substrate's.", "conduction_offset_eV": "The film's conduction edge less the substrate's.", "work_of_separation_J_per_m2": "The energy to part the interface into two relaxed slabs, with the film still strained.", "shortest_distance_across_A": "The shortest distance between an atom of the substrate and one of the film.", "interface_dipole_eV": "How far joining raises the film's levels against the substrate's, from where a common vacuum level puts them."}, "search": ["the learned potential PET-MAD, with D3's dispersion, relaxed 32 placings, and has a work of separation of 0.30 J/m² for this one", "ZnCN₂ ends, before relaxing and in one cell of its face, in N, ZnC at 0.5 Å, N₂ at 0.8 Å, ZnC at 1.1 Å", "WSe₂ ends, before relaxing and in one cell of its face, in Se, W at 1.7 Å"], "other_endings": [], "bonding": "shortest distance across 3.15 Å (Se–C, the film's atom first); contacts within 1.17 times their covalent radii and 0.7 Å of both atoms' shortest: none", "structure": {"cell_A": [[5.449, 0.0, 0.0], [-2.725, 18.44, 0.0], [0.0, 0.0, 56.0]], "symbols": "N C Zn N N Zn C N N C Zn N N Zn C N N C Zn N N Zn C N N C Zn N N Zn C N N C Zn N N Zn C N N C Zn N N Zn C N N C Zn N N Zn C N N C Zn N N Zn C N N C Zn N N Zn C N N C Zn N N Zn C N N C Zn N N Zn C N N C Zn N N Zn C N N C Zn N N Zn C N N C Zn N N Zn C N N C Zn N N Zn C N N C Zn N N Zn C N N C Zn N N Zn C N N C Zn N N Zn C N Se W Se Se W Se Se W Se Se W Se Se W Se Se W Se Se W Se Se W Se Se W Se Se W Se Se W Se Se W Se Se W Se Se W Se Se W Se Se W Se Se W Se Se W Se Se W Se Se W Se Se W Se Se W Se Se W Se Se W Se Se W Se Se W Se Se W Se Se W Se Se W Se Se W Se Se W Se Se W Se Se W Se Se W Se Se W Se Se W Se Se W Se Se W Se Se W Se Se W Se Se W Se Se W Se Se W Se Se W Se", "substrate_atoms": 144, "positions_from_the_learned_potential_A": [[-1.75, 13.72, 6.63], [-0.65, 14.12, 6.85], [0.6, 16.41, 7.44], [0.51, 14.55, 7.06], [-0.93, 17.57, 7.38], [2.04, 13.45, 7.5], [-2.05, 17.23, 7.73], [2.29, 16.97, 8.17], [2.24, 13.71, 9.56], [3.36, 13.43, 9.95], [2.04, 17.26, 10.15], [-0.97, 13.09, 10.31], [0.43, 16.14, 10.4], [0.66, 14.13, 10.64], [-0.68, 16.52, 10.76], [-1.78, 16.84, 11.16], [0.93, 13.91, 12.63], [2.04, 14.24, 13.02], [-2.04, 16.62, 13.15], [3.16, 14.63, 13.35], [1.8, 17.7, 13.51], [-0.68, 13.55, 13.71], [0.68, 17.32, 13.84], [-0.43, 16.98, 14.23], [-0.43, 13.75, 15.71], [0.68, 13.42, 16.09], [-0.68, 17.18, 16.22], [1.8, 13.03, 16.42], [-2.29, 16.11, 16.58], [-2.04, 14.11, 16.78], [2.04, 16.49, 16.91], [0.93, 16.83, 17.3], [-1.78, 13.91, 18.77], [-0.68, 14.23, 19.19], [0.67, 16.6, 19.28], [0.42, 14.6, 19.57], [-0.95, 17.66, 19.63], [2.05, 13.49, 19.78], [-2.08, 17.32, 19.97], [2.25, 17.04, 20.37], [2.32, 13.78, 21.77], [3.42, 13.52, 22.22], [2.09, 17.29, 22.39], [-0.91, 13.18, 22.6], [0.58, 16.17, 22.9], [0.64, 14.3, 22.54], [-0.58, 16.63, 23.04], [-1.67, 17.05, 23.24], [3.7, 1.43, 6.63], [4.8, 1.83, 6.85], [0.6, 4.11, 7.44], [0.51, 2.26, 7.06], [4.52, 5.27, 7.38], [2.04, 1.15, 7.5], [3.39, 4.94, 7.73], [2.29, 4.68, 8.17], [2.24, 1.42, 9.56], [3.36, 1.14, 9.95], [2.04, 4.97, 10.15], [4.48, 0.79, 10.31], [0.43, 3.85, 10.4], [0.66, 1.84, 10.64], [4.77, 4.22, 10.76], [3.67, 4.55, 11.16], [0.93, 1.61, 12.63], [2.04, 1.95, 13.02], [3.41, 4.33, 13.15], [3.16, 2.33, 13.35], [1.8, 5.41, 13.51], [4.77, 1.26, 13.71], [0.68, 5.02, 13.84], [-0.43, 4.69, 14.23], [5.02, 1.46, 15.71], [0.68, 1.13, 16.09], [-0.68, 4.89, 16.22], [1.8, 0.74, 16.42], [3.16, 3.81, 16.58], [3.41, 1.82, 16.78], [2.04, 4.2, 16.91], [0.93, 4.53, 17.3], [3.67, 1.61, 18.77], [4.77, 1.93, 19.19], [0.65, 4.3, 19.27], [0.42, 2.3, 19.58], [4.48, 5.36, 19.63], [2.06, 1.19, 19.79], [3.35, 5.02, 19.97], [2.23, 4.74, 20.36], [2.33, 1.47, 21.79], [3.43, 1.2, 22.23], [2.03, 4.98, 22.38], [4.54, 0.86, 22.6], [0.53, 3.87, 22.89], [0.64, 2.0, 22.54], [4.81, 4.28, 23.04], [3.7, 4.65, 23.24], [0.98, 7.58, 6.63], [2.07, 7.97, 6.85], [3.33, 10.26, 7.44], [3.23, 8.4, 7.06], [1.79, 11.42, 7.38], [-0.68, 7.3, 7.5], [0.67, 11.08, 7.73], [-0.44, 10.82, 8.17], [-0.48, 7.56, 9.56], [0.64, 7.28, 9.95], [-0.68, 11.12, 10.15], [1.76, 6.94, 10.31], [3.15, 9.99, 10.4], [3.39, 7.99, 10.64], [2.05, 10.37, 10.76], [0.94, 10.69, 11.16], [3.65, 7.76, 12.63], [-0.68, 8.1, 13.02], [0.68, 10.48, 13.15], [0.43, 8.48, 13.35], [-0.93, 11.55, 13.51], [2.04, 7.4, 13.71], [3.41, 11.17, 13.84], [2.29, 10.83, 14.23], [2.29, 7.61, 15.71], [3.41, 7.27, 16.09], [2.04, 11.04, 16.22], [-0.93, 6.89, 16.42], [0.43, 9.96, 16.58], [0.68, 7.96, 16.78], [-0.68, 10.35, 16.91], [3.65, 10.68, 17.3], [0.94, 7.75, 18.77], [2.04, 8.08, 19.19], [3.37, 10.45, 19.27], [3.14, 8.45, 19.58], [1.75, 11.52, 19.63], [-0.68, 7.33, 19.78], [0.62, 11.18, 19.96], [-0.5, 10.91, 20.35], [-0.41, 7.61, 21.78], [0.69, 7.35, 22.21], [-0.69, 11.15, 22.37], [1.81, 7.0, 22.57], [3.26, 10.03, 22.87], [3.35, 8.16, 22.52], [2.09, 10.47, 23.0], [1.0, 10.89, 23.19], [4.09, 0.53, 49.37], [0.49, 17.29, 47.69], [4.09, 0.53, 46.01], [0.5, 17.29, 42.67], [4.11, 0.53, 40.99], [0.5, 17.29, 39.3], [4.11, 0.53, 36.05], [0.5, 17.29, 34.37], [4.11, 0.53, 32.68], [2.2, 17.3, 29.45], [0.36, 0.54, 27.77], [2.19, 17.29, 26.1], [4.09, 3.88, 49.37], [3.21, 2.21, 47.69], [4.09, 3.88, 46.01], [3.22, 2.2, 42.67], [4.11, 3.88, 40.99], [3.22, 2.21, 39.3], [4.11, 3.88, 36.05], [3.22, 2.2, 34.37], [4.11, 3.88, 32.68], [4.93, 2.2, 29.46], [0.37, 3.89, 27.8], [4.93, 2.23, 26.09], [1.37, 2.21, 49.37], [0.49, 0.53, 47.69], [1.37, 2.21, 46.01], [0.5, 0.53, 42.67], [1.38, 2.2, 40.99], [0.5, 0.53, 39.3], [1.38, 2.2, 36.05], [0.5, 0.53, 34.37], [1.38, 2.2, 32.68], [2.2, 0.53, 29.45], [3.09, 2.21, 27.78], [2.2, 0.54, 26.08], [4.09, 7.24, 49.37], [3.21, 5.56, 47.69], [4.09, 7.23, 46.01], [3.22, 5.56, 42.67], [4.11, 7.23, 40.99], [3.22, 5.56, 39.3], [4.11, 7.23, 36.05], [3.22, 5.56, 34.37], [4.11, 7.23, 32.68], [-0.51, 5.55, 29.49], [0.37, 7.24, 27.82], [-0.51, 5.58, 26.13], [1.37, 5.56, 49.37], [0.49, 3.88, 47.69], [1.37, 5.56, 46.01], [0.5, 3.88, 42.67], [1.38, 5.56, 40.99], [0.5, 3.88, 39.3], [1.38, 5.56, 36.05], [0.5, 3.88, 34.37], [1.38, 5.56, 32.68], [2.21, 3.87, 29.47], [3.09, 5.56, 27.81], [2.2, 3.9, 26.11], [-1.36, 10.59, 49.37], [3.21, 8.91, 47.69], [-1.36, 10.59, 46.01], [3.22, 8.91, 42.67], [-1.34, 10.59, 40.99], [3.22, 8.91, 39.3], [-1.34, 10.59, 36.05], [3.22, 8.91, 34.37], [-1.34, 10.59, 32.68], [-0.51, 8.91, 29.51], [0.36, 10.59, 27.82], [-0.52, 8.91, 26.13], [1.37, 8.91, 49.37], [0.49, 7.24, 47.69], [1.37, 8.91, 46.01], [0.5, 7.23, 42.67], [1.38, 8.91, 40.99], [0.5, 7.23, 39.3], [1.38, 8.91, 36.05], [0.5, 7.23, 34.37], [1.38, 8.91, 32.68], [2.21, 7.23, 29.5], [3.1, 8.91, 27.83], [2.21, 7.25, 26.13], [-1.36, 13.94, 49.37], [3.21, 12.26, 47.69], [-1.36, 13.94, 46.01], [3.22, 12.26, 42.67], [-1.34, 13.94, 40.99], [3.22, 12.26, 39.3], [-1.34, 13.94, 36.05], [3.22, 12.26, 34.37], [-1.34, 13.94, 32.68], [-0.52, 12.28, 29.49], [0.36, 13.94, 27.8], [-0.52, 12.25, 26.13], [1.37, 12.26, 49.37], [0.49, 10.59, 47.69], [1.37, 12.26, 46.01], [0.5, 10.59, 42.67], [1.38, 12.26, 40.99], [0.5, 10.59, 39.3], [1.38, 12.26, 36.05], [0.5, 10.59, 34.37], [1.38, 12.26, 32.68], [2.21, 10.59, 29.5], [3.09, 12.27, 27.81], [2.21, 10.58, 26.16], [-1.36, 17.29, 49.37], [-2.24, 15.62, 47.69], [-1.36, 17.29, 46.01], [-2.23, 15.62, 42.67], [-1.34, 17.29, 40.99], [-2.23, 15.62, 39.3], [-1.34, 17.29, 36.05], [-2.23, 15.62, 34.37], [-1.34, 17.29, 32.68], [-0.53, 15.63, 29.46], [0.36, 17.3, 27.78], [-0.53, 15.61, 26.11], [1.37, 15.62, 49.37], [0.49, 13.94, 47.69], [1.37, 15.62, 46.01], [0.5, 13.94, 42.67], [1.38, 15.62, 40.99], [0.5, 13.94, 39.3], [1.38, 15.62, 36.05], [0.5, 13.94, 34.37], [1.38, 15.61, 32.68], [2.2, 13.95, 29.47], [3.08, 15.62, 27.78], [2.2, 13.93, 26.1]], "relaxed_positions_A": [[-1.75, 13.72, 6.63], [-0.65, 14.12, 6.85], [0.6, 16.41, 7.44], [0.51, 14.55, 7.06], [-0.93, 17.57, 7.38], [2.04, 13.45, 7.5], [-2.05, 17.23, 7.73], [2.29, 16.97, 8.17], [2.24, 13.71, 9.56], [3.36, 13.43, 9.95], [2.04, 17.26, 10.15], [-0.97, 13.09, 10.31], [0.43, 16.14, 10.4], [0.66, 14.13, 10.64], [-0.68, 16.52, 10.76], [-1.78, 16.84, 11.16], [0.93, 13.91, 12.63], [2.04, 14.24, 13.02], [-2.04, 16.62, 13.15], [3.16, 14.63, 13.35], [1.8, 17.7, 13.51], [-0.68, 13.55, 13.71], [0.68, 17.32, 13.84], [-0.43, 16.98, 14.23], [-0.43, 13.75, 15.71], [0.68, 13.42, 16.09], [-0.68, 17.18, 16.22], [1.8, 13.03, 16.42], [-2.29, 16.11, 16.58], [-2.04, 14.11, 16.78], [2.04, 16.49, 16.91], [0.93, 16.83, 17.3], [-1.78, 13.9, 18.77], [-0.67, 14.23, 19.18], [0.67, 16.62, 19.3], [0.43, 14.62, 19.55], [-0.95, 17.68, 19.63], [2.05, 13.51, 19.81], [-2.08, 17.34, 19.97], [2.25, 17.05, 20.36], [2.33, 13.77, 21.8], [3.44, 13.52, 22.23], [2.1, 17.28, 22.41], [-0.9, 13.17, 22.6], [0.59, 16.17, 22.87], [0.67, 14.29, 22.61], [-0.57, 16.63, 23.03], [-1.66, 17.05, 23.24], [3.7, 1.43, 6.63], [4.8, 1.83, 6.85], [0.6, 4.11, 7.44], [0.51, 2.26, 7.06], [4.52, 5.27, 7.38], [2.04, 1.15, 7.5], [3.39, 4.94, 7.73], [2.29, 4.68, 8.17], [2.24, 1.42, 9.56], [3.36, 1.14, 9.95], [2.04, 4.97, 10.15], [4.48, 0.79, 10.31], [0.43, 3.85, 10.4], [0.66, 1.84, 10.64], [4.77, 4.22, 10.76], [3.67, 4.55, 11.16], [0.93, 1.61, 12.63], [2.04, 1.95, 13.02], [3.41, 4.33, 13.15], [3.16, 2.33, 13.35], [1.8, 5.41, 13.51], [4.77, 1.26, 13.71], [0.68, 5.02, 13.84], [-0.43, 4.69, 14.23], [5.02, 1.46, 15.71], [0.68, 1.13, 16.09], [-0.68, 4.89, 16.22], [1.8, 0.74, 16.42], [3.16, 3.81, 16.58], [3.41, 1.82, 16.78], [2.04, 4.2, 16.91], [0.93, 4.53, 17.3], [3.67, 1.61, 18.77], [4.78, 1.93, 19.18], [0.64, 4.32, 19.29], [0.43, 2.31, 19.55], [4.47, 5.38, 19.62], [2.06, 1.22, 19.82], [3.35, 5.04, 19.96], [2.23, 4.76, 20.36], [2.33, 1.48, 21.82], [3.44, 1.21, 22.24], [2.04, 4.98, 22.4], [4.56, 0.85, 22.6], [0.53, 3.87, 22.89], [0.66, 1.98, 22.63], [4.81, 4.29, 23.03], [3.7, 4.67, 23.24], [0.98, 7.58, 6.63], [2.07, 7.97, 6.85], [3.33, 10.26, 7.44], [3.23, 8.4, 7.06], [1.79, 11.42, 7.38], [-0.68, 7.3, 7.5], [0.67, 11.08, 7.73], [-0.44, 10.82, 8.17], [-0.48, 7.56, 9.56], [0.64, 7.28, 9.95], [-0.68, 11.12, 10.15], [1.76, 6.94, 10.31], [3.15, 9.99, 10.4], [3.39, 7.99, 10.64], [2.05, 10.37, 10.76], [0.94, 10.69, 11.16], [3.65, 7.76, 12.63], [-0.68, 8.1, 13.02], [0.68, 10.48, 13.15], [0.43, 8.48, 13.35], [-0.93, 11.55, 13.51], [2.04, 7.4, 13.71], [3.41, 11.17, 13.84], [2.29, 10.83, 14.23], [2.29, 7.61, 15.71], [3.41, 7.27, 16.09], [2.04, 11.04, 16.22], [-0.93, 6.89, 16.42], [0.43, 9.96, 16.58], [0.68, 7.96, 16.78], [-0.68, 10.35, 16.91], [3.65, 10.68, 17.3], [0.94, 7.75, 18.77], [2.04, 8.08, 19.18], [3.37, 10.47, 19.29], [3.15, 8.47, 19.55], [1.75, 11.54, 19.62], [-0.68, 7.35, 19.8], [0.62, 11.2, 19.96], [-0.5, 10.92, 20.35], [-0.42, 7.62, 21.8], [0.69, 7.35, 22.22], [-0.69, 11.14, 22.4], [1.82, 7.0, 22.56], [3.25, 10.02, 22.85], [3.36, 8.15, 22.58], [2.08, 10.46, 23.0], [0.98, 10.87, 23.22], [4.21, 0.53, 49.49], [0.6, 17.3, 47.8], [4.21, 0.53, 46.13], [0.61, 17.3, 42.78], [4.22, 0.53, 41.1], [0.62, 17.3, 39.42], [4.22, 0.53, 36.16], [0.61, 17.3, 34.48], [4.22, 0.53, 32.79], [2.2, 17.3, 29.44], [0.37, 0.53, 27.75], [2.2, 17.29, 26.08], [4.21, 3.89, 49.49], [3.33, 2.21, 47.8], [4.21, 3.88, 46.13], [3.34, 2.21, 42.78], [4.22, 3.88, 41.1], [3.34, 2.21, 39.42], [4.22, 3.88, 36.16], [3.34, 2.21, 34.48], [4.22, 3.88, 32.79], [4.93, 2.2, 29.44], [0.38, 3.89, 27.78], [4.94, 2.22, 26.08], [1.49, 2.21, 49.49], [0.6, 0.53, 47.8], [1.48, 2.21, 46.13], [0.61, 0.53, 42.78], [1.5, 2.21, 41.1], [0.62, 0.53, 39.42], [1.5, 2.21, 36.16], [0.61, 0.53, 34.48], [1.5, 2.21, 32.79], [2.2, 0.53, 29.43], [3.09, 2.21, 27.76], [2.21, 0.54, 26.06], [4.21, 7.24, 49.49], [3.33, 5.56, 47.8], [4.21, 7.24, 46.13], [3.34, 5.56, 42.78], [4.22, 7.24, 41.1], [3.34, 5.56, 39.42], [4.22, 7.24, 36.16], [3.34, 5.56, 34.48], [4.22, 7.24, 32.79], [-0.51, 5.55, 29.47], [0.38, 7.24, 27.8], [-0.5, 5.58, 26.11], [1.49, 5.56, 49.49], [0.6, 3.89, 47.8], [1.48, 5.56, 46.13], [0.61, 3.88, 42.78], [1.5, 5.56, 41.1], [0.62, 3.89, 39.42], [1.5, 5.56, 36.16], [0.61, 3.88, 34.48], [1.5, 5.56, 32.79], [2.22, 3.87, 29.46], [3.1, 5.56, 27.79], [2.21, 3.9, 26.09], [-1.24, 10.59, 49.49], [3.33, 8.92, 47.8], [-1.24, 10.59, 46.13], [3.34, 8.91, 42.78], [-1.23, 10.59, 41.1], [3.34, 8.91, 39.42], [-1.23, 10.59, 36.16], [3.34, 8.91, 34.48], [-1.23, 10.59, 32.79], [-0.5, 8.91, 29.49], [0.37, 10.59, 27.81], [-0.51, 8.91, 26.12], [1.49, 8.92, 49.49], [0.6, 7.24, 47.8], [1.48, 8.91, 46.13], [0.61, 7.24, 42.78], [1.5, 8.91, 41.1], [0.62, 7.24, 39.42], [1.5, 8.91, 36.16], [0.61, 7.24, 34.48], [1.5, 8.91, 32.79], [2.22, 7.23, 29.49], [3.11, 8.91, 27.82], [2.22, 7.25, 26.12], [-1.24, 13.94, 49.49], [3.33, 12.27, 47.8], [-1.24, 13.94, 46.13], [3.34, 12.27, 42.78], [-1.23, 13.94, 41.1], [3.34, 12.27, 39.42], [-1.23, 13.94, 36.16], [3.34, 12.27, 34.48], [-1.23, 13.94, 32.79], [-0.51, 12.27, 29.48], [0.37, 13.94, 27.78], [-0.51, 12.25, 26.11], [1.49, 12.27, 49.49], [0.6, 10.59, 47.8], [1.48, 12.27, 46.13], [0.61, 10.59, 42.78], [1.5, 12.27, 41.1], [0.62, 10.59, 39.42], [1.5, 12.27, 36.16], [0.61, 10.59, 34.48], [1.5, 12.27, 32.79], [2.22, 10.59, 29.49], [3.1, 12.27, 27.8], [2.22, 10.58, 26.15], [-1.24, 17.3, 49.49], [-2.12, 15.62, 47.8], [-1.24, 17.3, 46.13], [-2.11, 15.62, 42.78], [-1.23, 17.3, 41.1], [-2.11, 15.62, 39.42], [-1.23, 17.3, 36.16], [-2.11, 15.62, 34.48], [-1.23, 17.29, 32.79], [-0.52, 15.63, 29.45], [0.36, 17.3, 27.76], [-0.52, 15.6, 26.09], [1.49, 15.62, 49.49], [0.6, 13.94, 47.8], [1.48, 15.62, 46.13], [0.61, 13.94, 42.78], [1.5, 15.62, 41.1], [0.62, 13.94, 39.42], [1.5, 15.62, 36.16], [0.61, 13.94, 34.48], [1.5, 15.62, 32.79], [2.21, 13.96, 29.46], [3.08, 15.62, 27.76], [2.2, 13.93, 26.09]], "largest_force_eV_per_A": 0.076}, "notes_on_the_results": {"warnings": ["The joined cell has rearranged, moving an atom of Se in WSe₂ by 1.6 Å, and another search could end elsewhere.", "Alone, the slab of WSe₂ has rearranged, moving an atom of Se by 1.7 Å, much as in the joined cell. Its bare levels are that slab's, and the work is measured against it."]}, "run_times": ["structure search with the learned potential PET-MAD and D3 (276 atoms): 921 s on 16 vCPUs (AMD EPYC).", "r²SCAN+rVV10 potentials and edges of a bulk crystal in our DFT code, 2 runs (6 to 16 atoms): 6 to 10 s each on 16 vCPUs (AMD EPYC).", "HSE06 band edges of a bulk crystal in our DFT code, 2 runs (6 to 16 atoms): 15 s each on 16 vCPUs (AMD EPYC).", "r²SCAN+rVV10 relaxation of a slab in our DFT code (276 atoms): 940 s on 60 vCPUs (Intel Xeon).", "r²SCAN+rVV10 single point of a slab in our DFT code (276 atoms): 433 s on 60 vCPUs (Intel Xeon).", "r²SCAN+rVV10 relaxation of a slab in our DFT code, 2 runs (132 to 144 atoms): 187 to 488 s each on 16 vCPUs (AMD EPYC).", "r²SCAN+rVV10 single point of a slab in our DFT code, 2 runs (132 to 144 atoms): 87 to 175 s each on 16 vCPUs (AMD EPYC)."]}